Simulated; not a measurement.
{"formula": "La11Ni4Si6", "space_group": "C2/m", "property": "Bader charges", "method": {"name": "r²SCAN, with Bader's analysis of the density", "program": "our DFT code", "known_error": "In our tests on over 100 crystals, our DFT code's and VASP's mean charges of an element differed by 0.01 e in the median, and by about 0.3 e at most, in perchlorates, where our DFT code's match a calculation with all the electrons."}, "notes": ["Sites are numbered by element in the order of the structure's list, and are given only where an element's atoms differ by 0.05 e or more.", "A Bader charge is not an oxidation state: in a salt it's usually smaller, and in an alloy it also counts how the atoms share the space.", "Our own script averages the atoms' charges, and gives any maximum of the density on a bond between two like atoms of a non-metal or metalloid to those atoms.", "Electrons between the atoms, as in an electride, count as an atom's unless the density has a maximum there."], "values": {"mean_charges_e": {"La": 1.23, "Ni": -0.9, "Si": -1.67}, "charges_of_unlike_sites_e": {"La1": 0.91, "La2": 1.33, "La3": 1.25, "La4": 1.36, "La5": 1.15, "La6": 1.24, "Si1": -1.64, "Si2": -1.43, "Si3": -1.93}, "mean_basin_volumes_Å3": {"La": 25.5, "Ni": 18.5, "Si": 31.9}}, "structure": {"cell": {"a": 18.513, "b": 4.349, "c": 14.074, "beta": 105.57}, "sites": [["La", "2a", 0, 0, 0], ["La", "4i", 0.0956, 0, 0.2852], ["La", "4i", 0.1438, 0, 0.8519], ["La", "4i", 0.2152, 0, 0.6003], ["La", "4i", 0.3378, 0, 0.9075], ["La", "4i", 0.4532, 0, 0.3759], ["Ni", "4i", 0.0623, 0, 0.4752], ["Ni", "4i", 0.2472, 0, 0.0535], ["Si", "4i", 0.2609, 0, 0.2307], ["Si", "4i", 0.3738, 0, 0.547], ["Si", "4i", 0.4873, 0, 0.1524]], "relaxed_in": "r²SCAN", "starting_structure": "a guess, made by putting other elements into another crystal's structure, and relaxing or resizing it with learned potentials"}, "ground_state": {"method": "r²SCAN", "program": "our DFT code", "energy_above_hull_meV_per_atom": 0, "magnetic_order": "none"}, "run_times": {"this_property": ["Our DFT code, r²SCAN single point with Bader charges (21 atoms, 192 k-points): 48 s on 16 vCPUs (AMD EPYC)."]}}